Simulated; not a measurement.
{"formula": "Sr2AuIn7", "space_group": "P4mm", "property": "plasma frequency and Fermi velocity", "method": {"name": "r²SCAN", "program": "The DFT code and BoltzTraP2 26.3.1", "known_error": "In our tests on 28 metals, its plasma frequencies missed the measured ones by 13% in the median and were mostly too high, most of all in the magnets Fe and FeSn, at 1.7 and 2.6 times the measured."}, "notes": ["BoltzTraP2 interpolated the bands from 3360 irreducible k-points. The sums over the Fermi surface are at 300 K, without spin–orbit coupling. The plasma frequency is Drude's, unscreened. All electrons are taken to have one mean free path λ, which isn't calculated. Correlations that make electrons heavier are left out."], "structure": {"cell": {"a": 4.706, "c": 12.466}, "sites": [["Sr", "1a", 0, 0, 0], ["Sr", "1b", 0.5, 0.5, 0.4856], ["Au", "1a", 0, 0, 0.3797], ["In", "1a", 0, 0, 0.5948], ["In", "1b", 0.5, 0.5, 0.1093], ["In", "1b", 0.5, 0.5, 0.8847], ["In", "2c", 0.5, 0, 0.2552], ["In", "2c", 0.5, 0, 0.7412]], "relaxed_in": "r²SCAN", "starting_structure": "a guess, made by putting other elements into another crystal's structure, and relaxing or resizing it with learned potentials"}, "values": {"plasma_frequency_eV": 4.38, "rms_fermi_velocity_1e5_m_per_s": 9.21, "resistivity_times_mean_free_path_1e-16_ohm_m2": 24.9, "lowest_plasma_frequency_eV": 2.17, "highest_plasma_frequency_eV": 5.14, "resistivity_times_mean_free_path_along_best_axis_1e-16_ohm_m2": 18.5, "resistivity_times_mean_free_path_along_worst_axis_1e-16_ohm_m2": 83.0}, "ground_state": {"method": "r²SCAN", "program": "dft", "energy_above_hull_meV_per_atom": 0, "magnetic_order": "none"}, "notes_on_the_results": {"notes": ["The plasma frequency is 5.14 eV in the ab plane and 2.17 along c, with a root mean square of 4.38. On their own k-mesh, these sums have 0.24 states per eV and atom at the Fermi level.", "The resistivity times λ is 18.5 × 10⁻¹⁶ Ω m² in the ab plane and 83.0 along c, with a harmonic mean of 24.9."]}, "run_times": {"this_property": ["r²SCAN single point with band energies (10 atoms, 196 k-points, bands at 40 k-points): 26 s on 4 vCPUs (AMD EPYC).", "r²SCAN single point with band energies, 11 runs (10 atoms, 196 k-points): from 14 s (bands at 90 k-points) to 81 s (bands at 1,680 k-points) on 16 vCPUs (AMD EPYC), summing to 6.8 min.", "BoltzTraP2, band interpolation and Boltzmann transport, 5 runs (10 atoms, 6 bands): from 5 s (40 irreducible k-points) to 21 s (1,245 irreducible k-points) on 4 vCPUs (AMD EPYC), summing to 53 s.", "BoltzTraP2, band interpolation and Boltzmann transport (10 atoms, 6 bands, 3,360 irreducible k-points): 54 s on 32 vCPUs (Intel Xeon).", "Together these used 2.4 vCPU-hours."]}}